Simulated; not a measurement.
{"property": "nucleation of a metal on a surface: a small cluster, flat against heaped", "metal": "Mg", "atoms": 5, "substrate": "Ir(111)", "series": ["Mg clusters on Ir(111), by the number of atoms", "Clusters of 5 atoms on Ir(111), by the metal", "Clusters of 5 Mg atoms, by the substrate"], "slab": "The slab was cut from the bulk crystal, and its lowest 32 atoms are held. Its cell has 64 atoms.", "method": "Plane-wave PAW DFT, with a dipole correction, a 3×3 k-mesh and 0.15 eV of Gaussian smearing, from which the energies are extrapolated to none. r²SCAN+rVV10 (cutoff 570 eV) chose the structures. RPBE (420 eV) and PBEsol (420 eV) relaxed those again wherever they give a value, with no wider search. Each of these has its own lattice constant. In the DFT code each final energy had a search for lower electronic states with collinear spins, which doesn't try every magnetic order. There is no spin–orbit, zero-point or thermal term, and no vibrations were calculated. The free atom is in each method's lowest state, which needn't be the real atom's.", "search": "The learned potentials PET-MAD-S v1.6.0 and PET-OMat-S v1.0.0 (with D3) relaxed 200 random, grown and altered starts, and any that split or came within 4.3 Å of its periodic image was dropped. r²SCAN+rVV10 at 450 eV on a 2×2 k-mesh shifted off Γ began to relax 14 of their low structures, and went on with 5, of which 2 had the full settings. A potential also chose some of the relaxations' steps, but every structure here ends on DFT's own forces (at most 0.06 eV/Å, or 0.08 in the other relaxed methods).", "definitions": "A cluster is heaped if an atom sits on top of others, or stands over 1.2 Å above one and clearly further from the slab, so an upright one counts. Any other is called flat, and can be tilted, puckered or even three-dimensional. Either may be a saddle. One under which a bond of the slab has parted counts apart, as reacted. Reactions, alloying and defects weren't searched for. But for their difference, the energies are of the lower of flat and heaped, and a positive binding is a gain.", "known_errors": "This method missed our own marks against measurements. In r²SCAN+rVV10, dimers' binding on metals had a median error of 47% (0.09 eV; always guessing the measured median gives 34%), too strong in 6 of 14, with the right sign in 10 of 11 changes over 0.1 eV. Lone atoms' binding, nearly all on metals, had a median error of 26% (0.53 eV; always guessing the measured median gives 15%), too strong in 21 of 26, with the right sign in 48 of 62 changes over 0.1 eV. Whether the flat cluster of six is the lower gave the observed wetting in 50 of 59 pairs, and wrongly said 'wets' in 9 and 'does not wet' in 0, while guessing that metals alone are wetted gets 50. No nitride, silica or passivated face was among these. A search of twice the effort from another seed, on 25 random pairs of this sort, ended over 0.1 eV lower for 8 of 129 structures and as much higher for 1 (by at most 1.2 eV, or 11% of that one's binding against free atoms). It found 6 forms that the first hadn't, and missed 3. With a denser mesh (and a metal one layer thicker) or a wider sheet, the binding per atom of 12 clusters of four against free atoms moved by at most 0.09 eV (2%). Heaped less flat moved by at most 0.11 eV (10% of its mean size), but for one case whose new search missed the lowest heap, by 2.0 eV.", "energies_eV": {"heaped less flat, for the whole cluster (positive if flat is lower)": {"r²SCAN+rVV10": 1.34, "RPBE": 0.98, "PBEsol": 1.22}, "binding per atom, against lone adatoms": {"r²SCAN+rVV10": -0.14, "RPBE": -0.08, "PBEsol": -0.15}, "binding of the last atom, against a lone adatom": {"r²SCAN+rVV10": -0.17, "RPBE": -0.09, "PBEsol": -0.18}, "energy per atom over the bulk metal": {"r²SCAN+rVV10": -1.04, "RPBE": -0.77, "PBEsol": -0.95}, "binding per atom, against free atoms": {"r²SCAN+rVV10": 2.85, "RPBE": 2.11, "PBEsol": 2.67}, "binding against two clusters, of 3 and 2 atoms": {"r²SCAN+rVV10": -0.26, "RPBE": -0.15, "PBEsol": -0.24}}, "agreement_on_the_sign": {"heaped less flat, for the whole cluster (positive if flat is lower)": "all 3 methods agree", "binding per atom, against lone adatoms": "all 3 methods agree"}, "structures_in_r²SCAN+rVV10": {"surface_cell_ang": [[10.84, 0.0], [5.42, 9.39]], "flat": {"shape": "planar", "raised_atoms": 0, "distances_between_neighbours_ang": [3.0, 3.0, 3.04, 3.04, 3.13, 3.13, 3.16], "each_atom's_nearest_in_the_slab_ang": ["Ir 2.60, Ir 2.63, Ir 2.81", "Ir 2.67, Ir 2.67, Ir 2.78", "Ir 2.60, Ir 2.63, Ir 2.81", "Ir 2.54, Ir 2.72, Ir 2.74", "Ir 2.54, Ir 2.72, Ir 2.74"], "heights_over_the_clean_slab's_highest_atom_but_H_ang": [2.19, 2.27, 2.19, 2.16, 2.16], "largest_move_of_a_slab_atom_but_H_ang": 0.09, "bader_charge_e": 6.05, "atoms'_Hirshfeld_moments_muB": [0.0, 0.0, 0.0, 0.0, 0.0], "moment_of_the_cell_muB": 0.0, "work_function_eV": 3.62, "binding_within_the_cluster_lifted_off_and_frozen_eV": 1.35, "binding_of_that_frozen_cluster_to_the_slab_eV": 12.92, "distance_to_its_periodic_image_ang": 4.8, "atoms_from_its_middle_ang": ["Mg 2.19 -0.56 0.00", "Mg -0.94 -0.54 0.07", "Mg 0.61 2.17 0.00", "Mg 0.57 -3.14 -0.03", "Mg -2.43 2.06 -0.03"], "nearest_slab_atoms_ang": ["Ir 0.52 -4.45 -2.21", "Ir -3.59 2.68 -2.21", "Ir 1.94 2.69 -2.18", "Ir 3.29 0.33 -2.18", "Ir 1.92 -2.07 -2.14", "Ir -0.83 2.70 -2.14", "Ir -2.21 0.29 -2.12", "Ir -0.85 -2.06 -2.12", "Ir 0.55 0.32 -2.11"]}, "heaped": {"shape": "three-dimensional", "raised_atoms": 1, "distances_between_neighbours_ang": [2.98, 2.98, 2.98, 2.98, 3.13, 3.14, 3.43, 3.44], "each_atom's_nearest_in_the_slab_ang": ["Ir 2.58, Ir 2.73, Ir 2.74", "Ir 2.59, Ir 2.74, Ir 2.75", "Ir 4.22", "Ir 2.58, Ir 2.73, Ir 2.74", "Ir 2.59, Ir 2.74, Ir 2.75"], "heights_over_the_clean_slab's_highest_atom_but_H_ang": [2.19, 2.21, 4.06, 2.19, 2.21], "largest_move_of_a_slab_atom_but_H_ang": 0.08, "bader_charge_e": 4.32, "atoms'_Hirshfeld_moments_muB": [0.0, 0.0, 0.0, 0.0, 0.0], "moment_of_the_cell_muB": 0.0, "work_function_eV": 3.57, "binding_within_the_cluster_lifted_off_and_frozen_eV": 1.62, "binding_of_that_frozen_cluster_to_the_slab_eV": 11.3, "distance_to_its_periodic_image_ang": 6.4, "atoms_from_its_middle_ang": ["Mg 0.70 -2.22 -0.38", "Mg -0.70 2.22 -0.36", "Mg 0.01 0.00 1.49", "Mg 2.27 0.50 -0.38", "Mg -2.27 -0.50 -0.36"], "nearest_slab_atoms_ang": ["Ir 0.68 -3.58 -2.57", "Ir 3.44 1.20 -2.57", "Ir -0.68 3.57 -2.57", "Ir -3.43 -1.20 -2.57", "Ir 2.06 -1.19 -2.51", "Ir -2.05 1.18 -2.51", "Ir 0.68 1.20 -2.50", "Ir -0.70 -1.19 -2.50"]}}, "lone_adatom": {"binding_against_the_free_atom_eV": {"r²SCAN+rVV10": 2.99, "RPBE": 2.19, "PBEsol": 2.82}, "in_r²SCAN+rVV10": {"each_atom's_nearest_in_the_slab_ang": ["Ir 2.61, Ir 2.61, Ir 2.61"], "heights_over_the_clean_slab's_highest_atom_but_H_ang": [2.06], "largest_move_of_a_slab_atom_but_H_ang": 0.07, "bader_charge_e": 1.41, "atoms'_Hirshfeld_moments_muB": [0.0], "moment_of_the_cell_muB": 0.0, "work_function_eV": 4.38}}, "free_atom's_unpaired_electrons": {"r²SCAN+rVV10": 0.0, "RPBE": 0.0, "PBEsol": 0.0}, "bulk_metal_cohesive_energy_eV": {"r²SCAN+rVV10": 1.82, "RPBE": 1.33, "PBEsol": 1.72}, "clean_slab_in_r²SCAN+rVV10": {"work_function_eV": 5.57}, "other_runs": "Those of the lone adatom, the clean slab and the other references are in this pair's record of two atoms, and each smaller cluster's in its own.", "run_times": ["search for a cluster's structures on the learned potential PET-MAD-S v1.6.0 (69 atoms): 536 s on 8 vCPUs (AMD EPYC).", "search for a cluster's structures on the learned potential PET-OMat-S v1.0.0 (69 atoms): 290 s on 8 vCPUs (AMD EPYC).", "r²SCAN+rVV10 points of a first look at a cluster (first steps chosen on PET-MAD-S v1.6.0, corrected to them), in the DFT code, 7 runs (69 atoms): 18 to 25 s each on one H100.", "r²SCAN+rVV10 points of a first look at a cluster (first steps chosen on PET-OMat-S v1.0.0, corrected to them), in the DFT code, 7 runs (69 atoms): 16 to 25 s each on one H100.", "r²SCAN+rVV10 points that relax a cluster, with the search for lower states (first steps chosen on PET-MAD-S v1.6.0, corrected to them), in the DFT code (69 atoms): 50 s on one H100.", "r²SCAN+rVV10 points that relax a cluster, with the search for lower states (first steps chosen on PET-OMat-S v1.0.0, corrected to them), in the DFT code (69 atoms): 61 s on one H100.", "RPBE points that relax a cluster, with the search for lower states (first steps chosen on PET-MAD-S v1.6.0, corrected to them), in the DFT code (69 atoms): 28 s on one H100.", "PBEsol points that relax a cluster, with the search for lower states (first steps chosen on PET-MAD-S v1.6.0, corrected to them), in the DFT code (69 atoms): 27 s on one H100.", "r²SCAN+rVV10 single points of a cluster lifted off its slab, with the search for lower states, in the DFT code, 2 runs (5 atoms): 13 s each on one H100.", "RPBE points that relax a cluster, with the search for lower states (first steps chosen on PET-OMat-S v1.0.0, corrected to them), in the DFT code (69 atoms): 27 s on one H100.", "PBEsol points that relax a cluster, with the search for lower states (first steps chosen on PET-OMat-S v1.0.0, corrected to them), in the DFT code (69 atoms): 25 s on one H100."]}